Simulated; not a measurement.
{"series": "Reactions with H2O in the gas: protolysis, by its H–OH, at a precursor's I", "what_changes": "the precursor, which may be a fragment of one or the product of its earlier exchanges, and may never have been made", "about": "These values are gathered from the members' own records, and the series may have further members that aren't given here. A pair of members is compared in the methods that have both. The methods disagree on it if two put it in opposite orders, each by more than any stated margin, and it's otherwise too close to tell if one is within that margin. Signs are counted likewise. A percentage is null where the mean size is within the margin. Agreement between methods doesn't show that they're right.", "quantities": [{"quantity": "the reaction's enthalpy at 298 K, in kJ/mol", "methods_and_checks": ["Single points in def2-TZVPD in PySCF, on ωB97X-D3(BJ) structures (or in a few cases ωB97X-V's) that the learned potential OrbMol-v2 proposed, with harmonic thermal terms. Each is one reaction of free molecules in the gas, which was listed by rule, and the pair may react faster in another way. Against measurements on small molecules, ωB97M-V missed three of our five marks. Its reaction enthalpies are off by 7 kJ/mol on average (8%) in 27 cases with no transition metal, which passed, and by 20 (24%) in 14 with one, which missed. Its 16 rates of abstraction are off threefold on average, which passed. Its 12 other rates are off twentyfold, and their changes between like cases by 106%, which missed. The worst are its only two of transition metals: Ti(NMe2)4 with NH3 is ten million times too slow, for no known reason, and Fe(CO)4 with H2, which changes spin, 20,000 times too fast. Its 20 activation energies are off by 7 kJ/mol (42%), which missed. In that order CCSD(T), which lacks that Ti case, is off by 6%, 16%, elevenfold, eightfold and 21%. Four more cases have no calculated rate. Nearly all the rates are of silanes and germanes, and none is of Mo, W, Ru, Rh or Ir, nor of an exchange between centres, a silylation, an addition to an oxo or a transfer of O."], "members": [{"member": "Hf(OH)2I2 + H2O → Hf(OH)3I + HI", "ωB97M-V": 9.2, "PW6B95-D3(BJ)": 16.3, "PBE0-D3(BJ)": 21.0, "r²SCAN-D4": 13.6}, {"member": "Hf(OH)3I + H2O → Hf(OH)4 + HI", "ωB97M-V": 24.2, "PW6B95-D3(BJ)": 28.6, "PBE0-D3(BJ)": 34.0, "r²SCAN-D4": 27.8}, {"member": "Hf(OH)I3 + H2O → Hf(OH)2I2 + HI", "ωB97M-V": -3.5, "PW6B95-D3(BJ)": 7.0, "PBE0-D3(BJ)": 10.4, "r²SCAN-D4": 1.6}, {"member": "SiH2IOH + H2O → SiH2(OH)2 + HI", "ωB97M-V": -27.9, "PW6B95-D3(BJ)": -23.6, "PBE0-D3(BJ)": -16.0, "r²SCAN-D4": -24.9}, {"member": "Ta(OH)2I3 + H2O → Ta(OH)3I2 + HI", "note": "Its own record has doubts.", "ωB97M-V": -18.9, "PW6B95-D3(BJ)": -4.0, "PBE0-D3(BJ)": -3.5, "r²SCAN-D4": -13.5}, {"member": "Ta(OH)3I2 + H2O → Ta(OH)4I + HI", "note": "Its own record has doubts.", "ωB97M-V": -12.0, "PW6B95-D3(BJ)": -1.2, "PBE0-D3(BJ)": 0.8, "r²SCAN-D4": -7.6}, {"member": "Ta(OH)I4 + H2O → Ta(OH)2I3 + HI", "ωB97M-V": -36.5, "PW6B95-D3(BJ)": -19.0, "PBE0-D3(BJ)": -19.0, "r²SCAN-D4": -35.0}, {"member": "Ti(OH)2I2 + H2O → Ti(OH)3I + HI", "ωB97M-V": 0.8, "PW6B95-D3(BJ)": 12.6, "PBE0-D3(BJ)": 14.3, "r²SCAN-D4": 9.3}, {"member": "Ti(OH)3I + H2O → Ti(OH)4 + HI", "ωB97M-V": 17.2, "PW6B95-D3(BJ)": 24.4, "PBE0-D3(BJ)": 27.1, "r²SCAN-D4": 22.5}, {"member": "Ti(OH)I3 + H2O → Ti(OH)2I2 + HI", "note": "Its own record has doubts.", "ωB97M-V": -7.0, "PW6B95-D3(BJ)": 9.6, "PBE0-D3(BJ)": 8.1, "r²SCAN-D4": 1.6}], "agreement": {"margin": 4.0, "all methods": {"on_each_member's_sign": {"agree": 5, "disagree": 1, "too_close_to_tell": 4}, "on_each_pair's_order": {"agree": 39, "disagree": 1, "too_close_to_tell": 5}}, "PW6B95-D3(BJ) against ωB97M-V": {"on_each_member's_sign": {"agree": 5, "disagree": 1, "too_close_to_tell": 4}, "on_each_pair's_order": {"agree": 40, "disagree": 1, "too_close_to_tell": 4}, "mean_difference": 10.5, "mean_absolute_difference_as_percent_of_the_mean_size": 66.9, "mean_absolute_difference_in_changes_between_members_as_percent_of_their_mean_size": 24.6}, "PBE0-D3(BJ) against ωB97M-V": {"on_each_member's_sign": {"agree": 5, "disagree": 1, "too_close_to_tell": 4}, "on_each_pair's_order": {"agree": 42, "disagree": 0, "too_close_to_tell": 3}, "mean_difference": 13.2, "mean_absolute_difference_as_percent_of_the_mean_size": 83.7, "mean_absolute_difference_in_changes_between_members_as_percent_of_their_mean_size": 12.5}, "r²SCAN-D4 against ωB97M-V": {"on_each_member's_sign": {"agree": 7, "disagree": 0, "too_close_to_tell": 3}, "on_each_pair's_order": {"agree": 44, "disagree": 0, "too_close_to_tell": 1}, "mean_difference": 4.98, "mean_absolute_difference_as_percent_of_the_mean_size": 31.7, "mean_absolute_difference_in_changes_between_members_as_percent_of_their_mean_size": 11.0}}}, {"quantity": "the enthalpy of the fastest path's highest saddle over the free reactants at 298 K, in kJ/mol", "methods_and_checks": ["Single points in def2-TZVPD in PySCF, on ωB97X-D3(BJ) structures (or in a few cases ωB97X-V's) that the learned potential OrbMol-v2 proposed, with harmonic thermal terms. Each is one reaction of free molecules in the gas, which was listed by rule, and the pair may react faster in another way. Against measurements on small molecules, ωB97M-V missed three of our five marks. Its reaction enthalpies are off by 7 kJ/mol on average (8%) in 27 cases with no transition metal, which passed, and by 20 (24%) in 14 with one, which missed. Its 16 rates of abstraction are off threefold on average, which passed. Its 12 other rates are off twentyfold, and their changes between like cases by 106%, which missed. The worst are its only two of transition metals: Ti(NMe2)4 with NH3 is ten million times too slow, for no known reason, and Fe(CO)4 with H2, which changes spin, 20,000 times too fast. Its 20 activation energies are off by 7 kJ/mol (42%), which missed. In that order CCSD(T), which lacks that Ti case, is off by 6%, 16%, elevenfold, eightfold and 21%. Four more cases have no calculated rate. Nearly all the rates are of silanes and germanes, and none is of Mo, W, Ru, Rh or Ir, nor of an exchange between centres, a silylation, an addition to an oxo or a transfer of O."], "members": [{"member": "Hf(OH)2I2 + H2O → Hf(OH)3I + HI", "ωB97M-V": 19.1, "PW6B95-D3(BJ)": 23.4, "PBE0-D3(BJ)": 20.4, "r²SCAN-D4": 10.8}, {"member": "Hf(OH)3I + H2O → Hf(OH)4 + HI", "ωB97M-V": 19.5, "PW6B95-D3(BJ)": 21.4, "PBE0-D3(BJ)": 17.3, "r²SCAN-D4": 7.2}, {"member": "Hf(OH)I3 + H2O → Hf(OH)2I2 + HI", "ωB97M-V": 18.5, "PW6B95-D3(BJ)": 24.1, "PBE0-D3(BJ)": 20.3, "r²SCAN-D4": 12.2}, {"member": "SiH2IOH + H2O → SiH2(OH)2 + HI", "ωB97M-V": 41.4, "PW6B95-D3(BJ)": 43.1, "PBE0-D3(BJ)": 40.1, "r²SCAN-D4": 37.5}, {"member": "Ta(OH)2I3 + H2O → Ta(OH)3I2 + HI", "note": "Its own record has doubts.", "ωB97M-V": -13.1, "PW6B95-D3(BJ)": -4.1, "PBE0-D3(BJ)": -13.6, "r²SCAN-D4": -17.8}, {"member": "Ta(OH)3I2 + H2O → Ta(OH)4I + HI", "note": "Its own record has doubts.", "ωB97M-V": -22.0, "PW6B95-D3(BJ)": -14.0, "PBE0-D3(BJ)": -24.4, "r²SCAN-D4": -27.2}, {"member": "Ta(OH)I4 + H2O → Ta(OH)2I3 + HI", "ωB97M-V": 0.7, "PW6B95-D3(BJ)": 6.0, "PBE0-D3(BJ)": 2.1, "r²SCAN-D4": -8.6}, {"member": "Ti(OH)2I2 + H2O → Ti(OH)3I + HI", "ωB97M-V": 15.4, "PW6B95-D3(BJ)": 21.8, "PBE0-D3(BJ)": 11.8, "r²SCAN-D4": 2.7}, {"member": "Ti(OH)3I + H2O → Ti(OH)4 + HI", "ωB97M-V": 10.1, "PW6B95-D3(BJ)": 14.1, "PBE0-D3(BJ)": 5.9, "r²SCAN-D4": -1.6}, {"member": "Ti(OH)I3 + H2O → Ti(OH)2I2 + HI", "note": "Its own record has doubts.", "ωB97M-V": 29.5, "PW6B95-D3(BJ)": 35.3, "PBE0-D3(BJ)": 25.7, "r²SCAN-D4": 17.9}], "agreement": {"margin": 4.0, "all methods": {"on_each_member's_sign": {"agree": 7, "disagree": 1, "too_close_to_tell": 2}, "on_each_pair's_order": {"agree": 38, "disagree": 0, "too_close_to_tell": 7}}, "PW6B95-D3(BJ) against ωB97M-V": {"on_each_member's_sign": {"agree": 9, "disagree": 0, "too_close_to_tell": 1}, "on_each_pair's_order": {"agree": 39, "disagree": 0, "too_close_to_tell": 6}, "mean_difference": 5.2, "mean_absolute_difference_as_percent_of_the_mean_size": 27.5, "mean_absolute_difference_in_changes_between_members_as_percent_of_their_mean_size": 12.6}, "PBE0-D3(BJ) against ωB97M-V": {"on_each_member's_sign": {"agree": 9, "disagree": 0, "too_close_to_tell": 1}, "on_each_pair's_order": {"agree": 39, "disagree": 0, "too_close_to_tell": 6}, "mean_difference": -1.35, "mean_absolute_difference_as_percent_of_the_mean_size": 11.9, "mean_absolute_difference_in_changes_between_members_as_percent_of_their_mean_size": 12.2}, "r²SCAN-D4 against ωB97M-V": {"on_each_member's_sign": {"agree": 7, "disagree": 0, "too_close_to_tell": 3}, "on_each_pair's_order": {"agree": 40, "disagree": 0, "too_close_to_tell": 5}, "mean_difference": -8.6, "mean_absolute_difference_as_percent_of_the_mean_size": 45.4, "mean_absolute_difference_in_changes_between_members_as_percent_of_their_mean_size": 18.3}}}]}